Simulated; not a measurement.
{"formula": "AlZr4S8", "space_group": "F-43m", "property": "Bader charges", "method": {"name": "r²SCAN, with Bader's analysis of the density", "program": "our DFT code", "known_error": "In our tests on over 100 crystals, our DFT code's and VASP's mean charges of an element differed by 0.01 e in the median, and by about 0.3 e at most, in perchlorates, where our DFT code's match a calculation with all the electrons."}, "notes": ["Sites are numbered by element in the order of the structure's list, and are given only where an element's atoms differ by 0.05 e or more.", "A Bader charge is not an oxidation state: in a salt it's usually smaller, and in an alloy it also counts how the atoms share the space.", "Our own script averages the atoms' charges, and gives any maximum of the density on a bond between two like atoms of a non-metal or metalloid to those atoms.", "Electrons between the atoms, as in an electride, count as an atom's unless the density has a maximum there."], "caution": "The crystal's structure or ground state is in some doubt; see the notes after the results.", "values": {"mean_charges_e": {"Al": 2.32, "Zr": 2.0, "S": -1.29}, "charges_of_unlike_sites_e": {"S1": -1.42, "S2": -1.16}, "mean_basin_volumes_Å3": {"Al": 5.8, "Zr": 13.1, "S": 28.0}}, "structure": {"cell": {"a": 10.411}, "sites": [["Al", "4a", 0, 0, 0], ["Zr", "16e", 0.3844, 0.3844, 0.3844], ["S", "16e", 0.1267, 0.1267, 0.1267], ["S", "16e", 0.6261, 0.6261, 0.6261]], "relaxed_in": "r²SCAN", "starting_structure": "a guess, made by putting other elements into a structure that a learned potential had relaxed, and scaling its cell"}, "ground_state": {"method": "r²SCAN", "program": "our DFT code", "energy_above_hull_meV_per_atom": 42, "magnetic_order": "antiferromagnetic", "kind_of_order_is_decided_in_this_method": false}, "notes_on_the_results": {"notes": ["The remaining notes are on the crystal's structure and ground state.", "The magnetic order is undecided, since the lowest states are too close to rank with confidence. Only some starts reach its moments, and DFT often gives such a metal moments that the real one lacks, so this one's may not be real."]}, "run_times": {"this_property": ["Our DFT code, r²SCAN single point with Bader charges (26 atoms, 216 k-points, spin-polarised): 61 s on 16 vCPUs (AMD EPYC)."]}}